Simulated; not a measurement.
{"material": "P4₂/mnm MnF₂(101) on I4₁/amd LuPO₄(110)", "family": "junctions of semiconductors and insulators", "design": {"substrate": "LuPO4", "film": "MnF2", "fit": 1}, "method": "One abrupt interface between two stoichiometric slabs in vacuum, at 0 K, with the film strained to the substrate. Indices are on the axes of each space group's standard setting. Each crystal was relaxed beforehand in r²SCAN+rVV10 in VASP. The learned potential PET-MAD ranked its faces and endings, and with D3 chose the arrangement, and but for magnetic metals and some other magnets set the film's thinning and inner displacements and each slab's far face, which DFT holds as they are. r²SCAN+rVV10 in our DFT code (PAW, 480 eV, dipole correction) relaxed up to 6 Å on each side of the interface, and the same atoms of each slab alone, for up to three pairs of endings. The values are those of the pair with the highest work of separation less the cost of its two cuts, which is the potential's less what the bare slabs gain in DFT. Band edges are those of the unstrained bulk crystals in HSE06, plus any spin–orbit shift from r²SCAN in VASP, lined up by the atoms' potentials in each slab's middle, and followed to the interface along any field there.", "check_against_measurements": {"summary": "The valence offsets were compared with published measurements on 103 pairs, whatever face was measured, and the conduction offsets on 40, many of them derived from measured gaps. They were 0.91 and 0.93 eV off (root mean square). Half of the valence offsets were within 0.38 eV, but 19 missed by over 1 eV, and the worst by 3.9 eV. Sorted afterwards, those with a face that is said to be made neutral by a partly filled plane, or with a warning of a field, did no better than predicting no change, and those with a gap of over 6 eV were about 1.2 eV off. The work and the dipole are unchecked. About a fifth of the library was added after this comparison: most of its magnets, ordered alloys and semimetals, every crystal of over 24 atoms, and those with Pr, Nd or a noble gas.", "properties": {"valence offset": {"bar": "missed, with a mean error in a change of 0.92 eV, against a bar of 0.35 and 1.76 for predicting no change", "least_change_taken_as_resolved": "0.95 eV"}, "conduction offset": {"bar": "missed, with a mean error in a change of 0.70 eV, against a bar of 0.35 and 1.42 for predicting no change", "least_change_taken_as_resolved": "0.95 eV"}}}, "known_limit": "Where our DFT code holds a lanthanide's 4f shell in the core, it uses pslibrary's PAW files with an added f projector. That projector was set by agreement with VASP, so a repeat in VASP isn't wholly independent.", "warnings": ["HSE06 can miss a magnet's gap by over 1 eV. It makes those of iron(III)'s and chromium(III)'s oxides too wide, and those of manganese(II)'s compounds too narrow.", "The 4f electrons of Lu are held in the core, as for a trivalent atom, by pslibrary's PAW files with an added f projector that was set by agreement with VASP.", "Nothing tests how far the two crystals would react in time, or whether this interface could be grown. Other faces, endings or oxygen contents can give very different values."], "caution": "Some of these results are doubtful; see the notes after them.", "substrate": {"formula": "LuPO4", "space_group": "I4_1/amd", "lattice_lengths_A": [6.708, 6.708, 5.913], "face": "(110)", "cells_in_the_ending": 1, "outer_planes_before_relaxing": "O₂, LuP at 0.8 Å, O₂ at 1.7 Å, O₂ at 2.4 Å", "on_the_relaxed_bare_face": "each element's outermost atom lies at a depth of 0.0 Å for O, 0.8 Å for P and 1.0 Å for Lu", "hse06_gap_eV": 8.29, "r2scan_rvv10_gap_without_spin_orbit_coupling_eV": 7.06, "spin_orbit_coupling_included": true, "bare_ionisation_energy_eV": 9.15, "bare_electron_affinity_eV": 0.86}, "film": {"formula": "MnF2", "space_group": "P4_2/mnm", "lattice_lengths_A": [4.835, 4.835, 3.29], "face": "(101)", "cells_in_the_ending": 1, "outer_planes_before_relaxing": "F₂, Mn₂ at 0.8 Å, F₂ at 1.7 Å, F₂ at 2.7 Å", "on_the_relaxed_bare_face": "each element's outermost atom lies at a depth of 0.0 Å for F and 0.8 Å for Mn", "space_group_note": "The group is that without the spins. The cell was relaxed in a magnetic order of lower symmetry.", "note": "The lattice lengths are the unstrained crystal's, and the bare levels the strained film's.", "hse06_gap_eV": 4.82, "r2scan_rvv10_gap_without_spin_orbit_coupling_eV": 2.88, "spin_orbit_coupling_included": false, "bare_ionisation_energy_eV": 7.06, "bare_electron_affinity_eV": 2.25}, "fit": "2 cells of MnF₂(101) on 2 of LuPO₄(110), with [10-1] along [001], in 56.1 Å² and 180 atoms; the film is strained by +1.1% and −1.9% in the plane and +0.4% along its normal", "values": {"valence_offset_eV": 0.98, "conduction_offset_eV": -2.49, "work_of_separation_J_per_m2": 1.28, "shortest_distance_across_A": 2.01, "interface_dipole_eV": -1.11, "alignment": "straddling (type I), with the lower conduction edge in MnF₂ and the higher valence edge in MnF₂"}, "standard_errors": {}, "definitions": {"valence_offset_eV": "The film's valence edge less the substrate's.", "conduction_offset_eV": "The film's conduction edge less the substrate's.", "work_of_separation_J_per_m2": "The energy to part the interface into two relaxed slabs, with the film still strained.", "shortest_distance_across_A": "The shortest distance between an atom of the substrate and one of the film.", "interface_dipole_eV": "How far joining raises the film's levels against the substrate's, from where a common vacuum level puts them."}, "search": ["the learned potential PET-MAD, with D3's dispersion, relaxed 32 placings, and has a work of separation of 0.70 J/m² for this one", "LuPO₄ ends, before relaxing and in one cell of its face, in O₂, LuP at 0.8 Å, O₂ at 1.7 Å, O₂ at 2.4 Å", "MnF₂ ends, before relaxing and in one cell of its face, in F₂, Mn₂ at 0.8 Å, F₂ at 1.7 Å, F₂ at 2.7 Å", "the potential has no spin, and was given Zn in place of Mn", "in the search, magnetic MnF₂ kept its bulk's structure throughout"], "other_endings": [], "bonding": "shortest distance across 2.01 Å (Mn–O, the film's atom first); contacts within 1.17 times their covalent radii and 0.7 Å of both atoms' shortest: Mn–O 5.3 per nm² at 2.01–2.30 Å, F–Lu 7.1 per nm² at 2.17–2.34 Å", "magnetism": ["bulk MnF₂ is antiferromagnetic, with 4.6 µB on Mn, which came lowest from 7 collinear starts in VASP's r²SCAN before it was relaxed, by 15 meV for each magnetic atom; longer and non-collinear orders weren't tried, and the real crystal's may differ", "in our DFT code's spheres, which differ from VASP's, its magnetic atoms nearest the interface have 4.0 to 4.1 µB on Mn, against 4.1 µB on Mn at the bare face; inside the slab they have 4.2 µB on Mn", "MnF₂'s cells are counted as magnetic ones, and its slab's moments needn't cancel", "with spins started as in the bulk, the joined cell has 0.0 µB, and its parts 0.0"], "moments_of_the_structures_atoms_bohr_magnetons": [-0.0, -0.0, 0.0, 0.0, -0.0, -0.0, -0.0, -0.0, 0.0, 0.0, -0.0, -0.0, -0.0, -0.0, 0.0, 0.0, -0.0, -0.0, -0.0, -0.0, 0.0, 0.0, -0.0, -0.0, -0.0, -0.0, 0.0, 0.0, -0.0, -0.0, -0.0, -0.0, 0.0, 0.0, -0.0, -0.0, 0.0, 0.0, -0.0, 0.0, 0.0, -0.0, -0.0, 0.0, 0.0, -0.0, 0.0, -0.02, -0.0, -0.0, 0.0, 0.0, -0.0, -0.0, -0.0, -0.0, 0.0, 0.0, -0.0, -0.0, -0.0, -0.0, 0.0, 0.0, -0.0, -0.0, -0.0, -0.0, 0.0, 0.0, -0.0, -0.0, -0.0, -0.0, 0.0, 0.0, -0.0, -0.0, -0.0, -0.0, 0.0, 0.0, -0.0, 0.0, -0.0, -0.0, 0.0, 0.0, -0.0, -0.0, -0.0, 0.0, 0.0, 0.0, -0.02, 0.03, 0.0, -0.0, 4.16, -4.16, -0.03, 0.03, -0.03, 0.03, 4.19, -4.19, -0.03, 0.03, -0.03, 0.03, 4.19, -4.19, -0.03, 0.03, -0.03, 0.03, 4.19, -4.19, -0.03, 0.03, -0.03, 0.03, 4.19, -4.19, -0.03, 0.02, -0.03, 0.03, 4.13, -4.17, -0.03, 0.03, -0.03, 0.02, 4.11, -4.09, 0.05, 0.0, 0.0, -0.0, 4.16, -4.16, -0.03, 0.03, -0.03, 0.03, 4.19, -4.19, -0.03, 0.03, -0.03, 0.03, 4.19, -4.19, -0.03, 0.03, -0.03, 0.03, 4.19, -4.19, -0.03, 0.03, -0.03, 0.03, 4.19, -4.19, -0.03, 0.02, -0.03, 0.03, 4.21, -4.2, -0.03, 0.02, -0.02, 0.0, 3.99, -4.01, -0.04, 0.02], "structure": {"cell_A": [[3.128, 5.018, 0.0], [-8.051, 5.018, 0.0], [0.0, 0.0, 51.2]], "symbols": "O O Lu P O O O O Lu P O O O O Lu P O O O O Lu P O O O O Lu P O O O O Lu P O O O O Lu P O O O O Lu P O O O O Lu P O O O O Lu P O O O O Lu P O O O O Lu P O O O O Lu P O O O O Lu P O O O O Lu P O O O O Lu P O O F F Mn Mn F F F F Mn Mn F F F F Mn Mn F F F F Mn Mn F F F F Mn Mn F F F F Mn Mn F F F F Mn Mn F F F F Mn Mn F F F F Mn Mn F F F F Mn Mn F F F F Mn Mn F F F F Mn Mn F F F F Mn Mn F F F F Mn Mn F F", "substrate_atoms": 96, "positions_from_the_learned_potential_A": [[-3.66, 6.22, 6.75], [-1.26, 3.81, 6.74], [-5.26, 5.02, 7.76], [-1.23, 2.51, 7.54], [-4.97, 7.25, 8.44], [0.04, 2.78, 8.45], [-6.81, 5.36, 9.25], [1.88, 4.67, 9.26], [1.56, 2.51, 10.05], [3.13, 5.02, 10.09], [-0.2, 1.26, 10.93], [-4.72, 8.77, 10.93], [0.55, 3.76, 11.64], [-5.47, 6.28, 11.64], [-1.23, 2.51, 12.49], [-5.26, 5.02, 12.49], [-0.89, 4.65, 13.33], [-4.03, 5.39, 13.33], [-5.26, 7.9, 14.01], [0.34, 2.14, 14.01], [0.0, 0.0, 14.86], [-6.49, 7.53, 14.86], [1.36, 3.77, 15.7], [-6.28, 6.26, 15.7], [-3.48, 6.26, 16.38], [-1.44, 3.77, 16.38], [0.33, 5.02, 17.23], [-1.23, 2.51, 17.23], [-4.92, 7.16, 18.07], [-0.0, 2.88, 18.07], [-6.82, 5.39, 18.76], [1.9, 4.65, 18.76], [1.56, 2.51, 19.6], [0.0, 0.0, 19.6], [-0.21, 1.26, 20.45], [-4.72, 8.78, 20.46], [0.53, 3.76, 21.12], [-5.46, 6.27, 21.17], [-1.2, 2.51, 22.0], [-5.28, 5.02, 22.05], [-0.92, 4.71, 22.77], [-4.0, 5.34, 22.86], [-5.27, 7.62, 23.63], [0.28, 2.33, 23.62], [2.96, 5.04, 24.41], [-6.52, 7.46, 24.55], [1.76, 3.64, 25.46], [-6.82, 6.25, 25.47], [-1.2, 1.2, 6.75], [-3.72, 8.83, 6.74], [0.33, 5.02, 7.76], [-3.69, 7.52, 7.54], [-2.5, 2.23, 8.44], [-2.42, 7.8, 8.45], [-1.22, 5.36, 9.25], [-3.71, 4.67, 9.26], [-4.03, 2.51, 10.05], [-2.46, 5.02, 10.09], [-2.66, 6.28, 10.93], [-2.26, 3.75, 10.93], [-5.04, 3.76, 11.64], [0.12, 6.28, 11.64], [-3.69, 7.53, 12.49], [0.33, 5.02, 12.49], [-6.48, 4.65, 13.33], [1.56, 5.39, 13.33], [-2.8, 2.88, 14.01], [-2.12, 7.16, 14.01], [-2.46, 5.02, 14.86], [-4.03, 2.51, 14.86], [-4.23, 3.77, 15.7], [-0.69, 6.26, 15.7], [-1.02, 1.24, 16.38], [-3.9, 8.79, 16.38], [-5.26, 5.02, 17.23], [-3.69, 7.53, 17.23], [-2.46, 2.14, 18.07], [-2.47, 7.9, 18.07], [-1.23, 5.39, 18.76], [-3.69, 4.65, 18.76], [-0.9, 7.53, 19.6], [-2.46, 5.02, 19.6], [-2.67, 6.27, 20.46], [-2.25, 3.75, 20.44], [-5.08, 3.75, 21.2], [0.17, 6.28, 21.09], [-3.71, 7.54, 22.07], [0.34, 5.02, 21.94], [-6.52, 4.7, 22.9], [1.56, 5.34, 22.81], [-2.76, 2.75, 23.51], [-2.12, 7.33, 23.68], [-2.37, 5.07, 24.3], [-3.93, 2.53, 24.49], [-3.68, 3.78, 25.36], [-0.83, 6.25, 25.32], [-2.63, 4.86, 44.46], [-0.64, 7.1, 44.46], [-4.79, 7.65, 43.62], [-4.34, 3.89, 43.62], [-2.91, 7.93, 42.79], [-4.91, 5.69, 42.79], [-3.62, 3.27, 41.72], [-1.63, 5.51, 41.72], [-5.78, 6.06, 40.89], [-2.2, 7.32, 40.89], [-3.9, 6.34, 40.06], [-5.9, 4.1, 40.06], [-1.49, 6.7, 38.99], [-2.62, 3.92, 38.99], [-6.77, 4.47, 38.16], [-3.19, 5.73, 38.16], [-4.89, 4.75, 37.33], [-3.76, 7.53, 37.33], [-2.48, 5.12, 36.26], [-3.61, 2.34, 36.26], [-4.63, 7.91, 35.43], [-4.18, 4.14, 35.43], [-2.75, 8.19, 34.6], [-4.75, 5.95, 34.6], [-3.47, 3.53, 33.53], [-1.47, 5.77, 33.53], [-5.62, 6.32, 32.7], [-2.04, 7.57, 32.7], [-3.74, 6.6, 31.87], [-5.74, 4.36, 31.87], [-1.33, 6.96, 30.8], [-2.46, 4.18, 30.8], [-6.61, 4.73, 29.96], [-3.03, 5.98, 29.96], [-4.73, 5.01, 29.13], [-3.6, 7.79, 29.13], [-2.32, 5.37, 28.06], [-3.45, 2.59, 28.06], [-0.44, 5.65, 27.23], [-4.02, 4.4, 27.23], [-2.6, 8.44, 26.4], [-4.59, 6.2, 26.4], [1.39, 2.35, 44.46], [-4.66, 9.61, 44.46], [-0.76, 5.14, 43.62], [-0.31, 1.38, 43.62], [1.11, 5.42, 42.79], [-0.89, 3.18, 42.79], [0.4, 0.76, 41.72], [-5.65, 8.02, 41.72], [-1.75, 3.55, 40.89], [1.83, 4.81, 40.89], [0.12, 3.83, 40.06], [-1.88, 1.6, 40.06], [2.54, 4.19, 38.99], [-6.64, 6.43, 38.99], [-2.74, 1.97, 38.16], [0.84, 3.22, 38.16], [-0.87, 2.25, 37.33], [0.26, 5.03, 37.33], [1.55, 2.61, 36.26], [-7.63, 4.85, 36.26], [-0.6, 5.4, 35.43], [-0.15, 1.63, 35.43], [1.27, 5.68, 34.6], [-0.73, 3.44, 34.6], [0.56, 1.02, 33.53], [-5.49, 8.28, 33.53], [-1.59, 3.81, 32.7], [1.98, 5.06, 32.7], [0.28, 4.09, 31.87], [-1.72, 1.85, 31.87], [2.7, 4.45, 30.8], [-6.48, 6.69, 30.8], [-2.58, 2.22, 29.96], [0.99, 3.48, 29.96], [-0.71, 2.5, 29.13], [0.42, 5.28, 29.13], [1.71, 2.86, 28.06], [-7.47, 5.1, 28.06], [-4.47, 8.16, 27.23], [0.0, 1.89, 27.23], [1.43, 5.93, 26.4], [-0.57, 3.69, 26.4]], "relaxed_positions_A": [[-3.66, 6.22, 6.75], [-1.26, 3.81, 6.74], [-5.26, 5.02, 7.76], [-1.23, 2.51, 7.54], [-4.97, 7.25, 8.44], [0.04, 2.78, 8.45], [-6.81, 5.36, 9.25], [1.88, 4.67, 9.26], [1.56, 2.51, 10.05], [3.13, 5.02, 10.09], [-0.2, 1.26, 10.93], [-4.72, 8.77, 10.93], [0.55, 3.76, 11.64], [-5.47, 6.28, 11.64], [-1.23, 2.51, 12.49], [-5.26, 5.02, 12.49], [-0.89, 4.65, 13.33], [-4.03, 5.39, 13.33], [-5.26, 7.9, 14.01], [0.34, 2.14, 14.01], [0.0, 0.0, 14.86], [-6.49, 7.53, 14.86], [1.36, 3.77, 15.7], [-6.28, 6.26, 15.7], [-3.48, 6.26, 16.38], [-1.44, 3.77, 16.38], [0.33, 5.02, 17.23], [-1.23, 2.51, 17.23], [-4.92, 7.16, 18.07], [-0.0, 2.88, 18.07], [-6.82, 5.39, 18.76], [1.9, 4.65, 18.76], [1.56, 2.51, 19.6], [0.0, 0.0, 19.6], [-0.2, 1.27, 20.45], [-4.72, 8.77, 20.46], [0.55, 3.75, 21.15], [-5.46, 6.3, 21.17], [-1.2, 2.51, 22.0], [-5.26, 5.03, 22.01], [-0.88, 4.66, 22.85], [-4.01, 5.39, 22.84], [-5.23, 7.84, 23.65], [0.34, 2.16, 23.59], [3.13, 5.01, 24.44], [-6.51, 7.56, 24.48], [1.41, 3.81, 25.34], [-6.42, 6.37, 25.47], [-1.2, 1.2, 6.75], [-3.72, 8.83, 6.74], [0.33, 5.02, 7.76], [-3.69, 7.52, 7.54], [-2.5, 2.23, 8.44], [-2.42, 7.8, 8.45], [-1.22, 5.36, 9.25], [-3.71, 4.67, 9.26], [-4.03, 2.51, 10.05], [-2.46, 5.02, 10.09], [-2.66, 6.28, 10.93], [-2.26, 3.75, 10.93], [-5.04, 3.76, 11.64], [0.12, 6.28, 11.64], [-3.69, 7.53, 12.49], [0.33, 5.02, 12.49], [-6.48, 4.65, 13.33], [1.56, 5.39, 13.33], [-2.8, 2.88, 14.01], [-2.12, 7.16, 14.01], [-2.46, 5.02, 14.86], [-4.03, 2.51, 14.86], [-4.23, 3.77, 15.7], [-0.69, 6.26, 15.7], [-1.02, 1.24, 16.38], [-3.9, 8.79, 16.38], [-5.26, 5.02, 17.23], [-3.69, 7.53, 17.23], [-2.46, 2.14, 18.07], [-2.47, 7.9, 18.07], [-1.23, 5.39, 18.76], [-3.69, 4.65, 18.76], [-0.9, 7.53, 19.6], [-2.46, 5.02, 19.6], [-2.67, 6.29, 20.45], [-2.25, 3.75, 20.45], [-5.06, 3.76, 21.16], [0.15, 6.29, 21.15], [-3.7, 7.54, 22.02], [0.36, 5.02, 22.0], [-6.48, 4.66, 22.87], [1.6, 5.37, 22.84], [-2.76, 2.88, 23.54], [-2.12, 7.2, 23.56], [-2.43, 5.05, 24.37], [-4.0, 2.54, 24.39], [-4.14, 3.8, 25.25], [-0.72, 6.3, 25.25], [-2.71, 4.82, 44.37], [-0.71, 7.06, 44.37], [-4.86, 7.61, 43.54], [-4.41, 3.85, 43.54], [-2.99, 7.89, 42.71], [-4.98, 5.65, 42.71], [-3.7, 3.23, 41.64], [-1.7, 5.47, 41.64], [-5.85, 6.02, 40.81], [-2.27, 7.28, 40.81], [-3.98, 6.3, 39.98], [-5.97, 4.07, 39.98], [-1.56, 6.66, 38.91], [-2.69, 3.89, 38.91], [-6.84, 4.44, 38.08], [-3.26, 5.69, 38.08], [-4.96, 4.72, 37.25], [-3.83, 7.5, 37.25], [-2.55, 5.08, 36.18], [-3.68, 2.3, 36.18], [-4.7, 7.87, 35.35], [-4.25, 4.1, 35.35], [-2.83, 8.15, 34.52], [-4.82, 5.91, 34.52], [-3.54, 3.49, 33.45], [-1.54, 5.73, 33.45], [-5.69, 6.28, 32.62], [-2.11, 7.53, 32.62], [-3.82, 6.56, 31.79], [-5.81, 4.32, 31.79], [-1.34, 6.9, 30.73], [-2.55, 4.12, 30.74], [-6.69, 4.7, 29.85], [-3.05, 5.96, 29.92], [-4.8, 5.06, 28.93], [-3.61, 7.74, 28.97], [-2.23, 5.22, 28.18], [-3.55, 2.5, 27.98], [-0.42, 5.5, 27.08], [-3.95, 4.34, 27.18], [-3.69, 8.91, 25.86], [-3.54, 6.16, 26.1], [1.32, 2.31, 44.37], [-4.73, 9.57, 44.37], [-0.83, 5.1, 43.54], [-0.38, 1.34, 43.54], [1.04, 5.38, 42.71], [-0.96, 3.14, 42.71], [0.33, 0.73, 41.64], [-5.72, 7.98, 41.64], [-1.82, 3.51, 40.81], [1.75, 4.77, 40.81], [0.05, 3.79, 39.98], [-1.95, 1.56, 39.98], [2.47, 4.16, 38.91], [-6.71, 6.39, 38.91], [-2.81, 1.93, 38.08], [0.76, 3.18, 38.08], [-0.94, 2.21, 37.25], [0.19, 4.99, 37.25], [1.48, 2.57, 36.18], [-7.7, 4.81, 36.18], [-0.67, 5.36, 35.35], [-0.23, 1.59, 35.35], [1.2, 5.64, 34.52], [-0.8, 3.4, 34.52], [0.49, 0.98, 33.45], [-5.56, 8.24, 33.45], [-1.66, 3.77, 32.62], [1.91, 5.02, 32.62], [0.21, 4.05, 31.79], [-1.79, 1.81, 31.79], [2.64, 4.38, 30.76], [-6.58, 6.65, 30.74], [-2.6, 2.19, 29.84], [0.94, 3.47, 29.91], [-0.75, 2.63, 28.94], [0.54, 5.26, 28.91], [1.76, 2.74, 28.12], [-7.65, 5.14, 28.13], [-4.57, 7.7, 27.09], [0.15, 1.9, 27.15], [2.0, 6.16, 25.89], [-1.5, 4.01, 26.04]], "largest_force_eV_per_A": 0.545}, "notes_on_the_results": {"warnings": ["The joined cell has rearranged, moving an atom of F in MnF₂ by 1.2 Å, and another search could end elsewhere.", "The crystals have begun to react or mix, and the values include that. These atoms have lost at least half of their shortest bonds to their own crystal, and are bonded to the other: 3 F of MnF₂ (from Mn to Lu).", "Relaxation hadn't settled in the joined cell (0.55 eV/Å)."]}, "run_times": ["structure search with the learned potential PET-MAD and D3 (180 atoms): 524 s on 16 vCPUs (AMD EPYC).", "r²SCAN+rVV10 potentials and edges of a bulk crystal in our DFT code (12 atoms): 5 s on 16 vCPUs (AMD EPYC).", "HSE06 band edges of a bulk crystal in our DFT code (12 atoms): 121 s on 16 vCPUs (Intel Xeon).", "r²SCAN+rVV10 potentials and edges of a bulk crystal in our DFT code (6 atoms): 6 s on 16 vCPUs (AMD EPYC).", "HSE06 band edges of a bulk crystal in our DFT code (6 atoms): 20 s on 16 vCPUs (Intel Xeon).", "r²SCAN+rVV10 relaxation of a slab in our DFT code, 4 runs (96 to 180 atoms): 422 to 7,407 s each on 16 vCPUs (AMD EPYC, Intel Xeon).", "r²SCAN+rVV10 single point of a slab in our DFT code, 2 runs (96 to 180 atoms): 97 to 2,011 s each on 16 vCPUs (AMD EPYC, Intel Xeon).", "r²SCAN+rVV10 relaxation of a slab in our DFT code (84 atoms): 284 s on 16 vCPUs (AMD EPYC).", "r²SCAN+rVV10 single point of a slab in our DFT code (84 atoms): 100 s on 16 vCPUs (Intel Xeon)."]}